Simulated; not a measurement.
{"formula": "Al7Se10", "space_group": "R32", "property": "orbital make-up of the electronic states", "method": {"name": "r²SCAN+rVV10, with Löwdin's projections of the states", "program": "our DFT code", "known_error": "In our tests on 61 crystals, our DFT code and VASP agreed within 0.05 eV on a centre and 1 point on a share nine times in ten, but another choice of orbitals often changes a share by 10 to 60% of itself, and typically moves a centre by 0.1 eV, or by 0.3 for an early metal's d and 0.7 for a metal's p."}, "notes": ["Our DFT code projects the states on free atoms' orbitals, made orthogonal by Löwdin's method, and our own script averages over energy, so counts and shares are approximate.", "A shell's centre is the mean energy of the middle 80% of its filled states, over all its element's atoms, and its marks are the means around their 10% and 90% points. Its count includes its share of the bonds, so a formally empty shell has one too.", "Energies are from the valence-band top, and states are counted down to −17 eV. A shell may have gaps between its marks, so its centre is a mean and needn't be a level. Weight in a distant band can pull a mark far out, and the centre too.", "The shares of the highest filled and the lowest empty state are means over any states that are degenerate with them. Those within 0.3 eV can differ, since a flatter band nearby can outweigh that state.", "These states are calculated without spin–orbit coupling, which would split Se 4p.", "The remaining notes are on the crystal's structure and ground state.", "The gap in r²SCAN+rVV10 is typically 20 to 30% too narrow, by our tests."], "caution": "Some of these results are doubtful; see the notes after them.", "structure": {"cell": {"a": 13.341, "c": 16.745}, "sites": [["Al", "6c", 0, 0, 0.0766], ["Al", "18f", 0.006, 0.5901, 0.7491], ["Al", "18f", 0.0789, 0.8846, 0.2716], ["Se", "6c", 0, 0, 0.3268], ["Se", "9d", 0.4174, 0, 0], ["Se", "9e", 0.8207, 0, 0.5], ["Se", "18f", 0.0317, 0.5664, 0.3912], ["Se", "18f", 0.0607, 0.1913, 0.1322]], "relaxed_in": "r²SCAN+rVV10", "starting_structure": "a guess, made by putting other elements into another crystal's structure, and relaxing or resizing it with learned potentials"}, "values": {"filled_shells": {"Al 3p": {"electrons_per_atom": 1.7, "centre_eV": null, "lower_mark_eV": null, "upper_mark_eV": -1.6}, "Se 4p": {"electrons_per_atom": 4.6, "centre_eV": -2.74, "lower_mark_eV": -5.5, "upper_mark_eV": -0.9}}, "shares_within_0.3_eV_of_the_valence_band_top_percent": {"Se 4p": 94, "Al 3p": 4, "the rest": 3}, "shares_within_0.3_eV_of_the_conduction_band_bottom_percent": {"Al 3p": 41, "Se 4p": 15, "the rest": 44}, "shares_of_the_highest_filled_state_percent": {"Se 4p": 96, "Al 3p": 2, "the rest": 2}, "shares_of_the_lowest_empty_state_percent": {"Al 3p": 42, "Se 4p": 15, "the rest": 44}}, "ground_state": {"method": "r²SCAN+rVV10", "program": "our DFT code", "energy_above_hull_meV_per_atom": 6, "magnetic_order": "none"}, "notes_on_the_results": {"notes": ["Part of Al 3p lies far down, among the s bands, which pull its lower mark down to −13.4 eV, and can pull its centre too, which comes out at −5.79 eV, so neither is given as a value.", "The rest of the states lies in shells that aren't named, such as most elements' outer s, or in no orbital, as between the atoms. At the conduction-band bottom it is so large that the named shells are a poor description."]}, "run_times": {"this_property": ["Our DFT code, r²SCAN+rVV10 single point with density of states (34 atoms, 3×3×3 k-mesh, 6×6×6 k-mesh for the density of states): 2.0 min on 16 vCPUs (Intel Xeon)."]}}